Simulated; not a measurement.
{"solid": "V2B3", "about": "A crystal that was calculated as a possible film or rival in conductors' atomic layer deposition. It may be unstable, or no solid at these temperatures. It was relaxed from a database's structure, with no shaking. No other forms were searched, so this needn't be the lowest or the usual one.", "method": "Plane-wave PAW DFT, with no Hubbard U or spin–orbit coupling. rev-vdW-DF2 made the structures, and the other functionals are single points on those. Each energy had a search for lower electronic states, and is extrapolated to no smearing. optB88-vdW is close kin to rev-vdW-DF2, so their agreement shows little, and RPBE has no dispersion, which leaves layered and molecular crystals strained or unbound. Every functional's thermal terms come from rev-vdW-DF2's harmonic phonons (by phonopy), at a fixed volume, with no electronic, magnetic or configurational entropy. Melting, sublimation and other changes of phase are ignored.", "lab_check": "This sort of solid hasn't been checked against measurements here.", "formation_in_eV_an_atom": {"from": "solid V and α-boron", "static_energy": {"rev-vdW-DF2": -0.808, "r²SCAN+rVV10": -0.861, "optB88-vdW": -0.766, "RPBE": -0.789}, "agreement_on_that": "The methods agree on the sign, and range over 0.09 eV an atom, or 12% of their mean.", "enthalpy_at_298_K": {"rev-vdW-DF2": -0.81, "r²SCAN+rVV10": -0.864, "optB88-vdW": -0.768, "RPBE": -0.791}, "free_energy_at_200_°C": {"rev-vdW-DF2": -0.786, "r²SCAN+rVV10": -0.84, "optB88-vdW": -0.745, "RPBE": -0.768}, "free_energy_at_300_°C": {"rev-vdW-DF2": -0.781, "r²SCAN+rVV10": -0.835, "optB88-vdW": -0.74, "RPBE": -0.763}, "free_energy_at_400_°C": {"rev-vdW-DF2": -0.776, "r²SCAN+rVV10": -0.83, "optB88-vdW": -0.735, "RPBE": -0.758}}, "in_rev-vdW-DF2": {"space_group": "Cmcm (63)", "volume_in_Å³_an_atom": 8.26, "shortest_distances_in_Å": {"B–B": 1.72, "B–V": 2.206, "V–V": 2.685}, "structure": {"cell": {"a_Å": 2.971, "b_Å": 3.028, "c_Å": 9.302, "alpha": 80.632, "beta": 90.0, "gamma": 90.0}, "fractional_positions": "V 0.2500 0.2052 0.5897; V 0.7500 0.7948 0.4103; V 0.2500 0.9294 0.1412; V 0.7500 0.0706 0.8588; B 0.2500 0.3311 0.3378; B 0.7500 0.6689 0.6622; B 0.2500 0.6177 0.7645; B 0.7500 0.3823 0.2355; B 0.7500 0.4764 0.0472; B 0.2500 0.5236 0.9528"}, "phonons": {"atoms_in_the_supercell": 80, "highest_in_cm⁻¹_with_no_LO–TO_splitting": 925, "zero_point_energy_in_eV_an_atom": 0.094, "entropy_at_298_K_in_J/K_a_mole_of_formula_units": 55.3}}, "run_times": ["rev-vdW-DF2 relaxation of a crystal (10 atoms): 28 s on 16 vCPUs (Intel Xeon).", "rev-vdW-DF2 single point, with a search for lower electronic states (10 atoms): 58 s on 16 vCPUs (Intel Xeon).", "r²SCAN+rVV10 single point, with a search for lower electronic states (10 atoms): 61 s on 16 vCPUs (AMD EPYC).", "optB88-vdW single point, with a search for lower electronic states (10 atoms): 60 s on 16 vCPUs (Intel Xeon).", "RPBE single point, with a search for lower electronic states (10 atoms): 55 s on 16 vCPUs (AMD EPYC).", "rev-vdW-DF2 forces for phonopy's finite displacements, in the DFT code (80 atoms): 384 s on 16 vCPUs (AMD EPYC)."]}